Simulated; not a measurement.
{"subject": "Diffusion of Ru's own atoms along the (11-23)[1-100] symmetric tilt boundary of Ru (hcp)", "series": ["Solutes and the host's own atoms diffusing along the (11-23)[1-100] symmetric tilt boundary of Ru (hcp), in which the moving element changes", "Diffusion of the host's own atoms along grain boundaries of Ru (hcp), in which the boundary changes", "Diffusion of the host's own atoms along the (11-23)[1-100] symmetric tilt boundary of metals, in which the host changes"], "method": "Plane-wave PAW r²SCAN, at a cutoff of 450 eV, with no spin–orbit coupling, zero-point energy, tunnelling or entropy. The periodic cell has 156 sites and one defect, 9.2 Å from its images. Its size is fixed, as are the atoms at its second boundary, 13.0 Å away. The perfect crystal's cell has 96 sites, and meshes that are about as dense. A learned potential proposed the defect's forms and the hops between them, some of several atoms at once, within about 4.5 Å of the boundary. An optimiser of ours then relaxed on r²SCAN's forces the forms that might be lowest, and the forms and saddles of the lowest routes, aiming at 0.03 eV/Å, on 4 k-points and with a Gaussian smearing of 0.25 eV. Those runs had no spin. Hops in which atoms pass from site to site in a ring round the cell were left out. Each relaxed hop was traced from end to end, in steps that move no atom by more than about 1 Å, so a short one may have no points but its ends and its top. No frequencies were calculated. Each energy is a single point on 25 k-points, with a search for lower electronic states, extrapolated from a smearing of 0.15 eV. There the program solves a few k-points and interpolates to the rest, and the search's trials take a coarser mesh. The other methods are such single points on r²SCAN's deciding structures, on 25 k-points, scaled to their own volume of Ru: PBEsol (360 eV, lengths × 0.9954) and RPBE (360 eV, lengths × 1.0116). Lengths, charges and moments are r²SCAN's. A route is a chain of hops that carries the defect on without end, at least partly along the named direction, and its migration barrier is its highest point over that defect's lowest form. An activation energy adds the cost of forming that defect, with the host's atoms taken from or given to the perfect crystal.", "known_errors": "In random cases without a gap, a second search, twice as hard and on another potential, changed the easiest direction's value by 0.03 eV on average (2% of the mean value), and by over 0.1 eV in 4 of 32, and the other direction's by 0.02 eV on average (1% of the mean value), and by over 0.1 eV in 3 of 32. In tests, mostly of metals' grain boundaries, a new search in a cell of about twice the area changed the easiest direction's value by 0.15 eV on average (8% of the mean value), and by over 0.1 eV in 7 of 12, and the other direction's by 0.13 eV on average (6% of the mean value), and by over 0.1 eV in 3 of 11. One ordered boundary or interface at 0 K isn't a real one, which is more disordered and has many routes.", "lab_check": "This sort missed its lab check, of activation energies in metals. Differences between guests in one metal were off by 0.41 eV, or 148% of their measured size. Differences between metals' self-diffusion were off by 0.50 eV, or 54% of their measured size. Most guests' measurements are of the triple product, which includes segregation, and were compared with the route's top over the guest in the perfect crystal. The median of three of our higher-energy boundaries stood for a polycrystal. Each was taken in its easiest direction, though a real polycrystal needs the harder ones too.", "clean_boundary": {"method": "r²SCAN", "crystal": "hcp", "disorientation_deg": 87.18, "energy_J_m2": 1.886, "excess_volume_A": 0.29, "work_of_separation_J_m2": 5.13, "roomiest_hole_radius_A": 2.09, "roomiest_hole_radius_in_the_bulk_A": 1.89, "repeat_in_coincidence_cells": 1, "found_by": "A search of 1,621 trials on interatomic potentials, ranked by the learned PET-MAD, varied the grains' slide, the boundary's number of atoms and its repeat, at the crystal's composition. r²SCAN relaxed the lowest candidates, and this is the lowest of those that ended soundly, or the simplest that ties with it."}, "in_the_perfect_crystal": [{"defect": "the Ru vacancy", "searched": {"PET-MAD": {"starts": 5, "forms": 1, "paths": 2}, "r²SCAN": {"forms": 1, "paths": 1}}, "forms": [{"form": "A", "emptiest_Ru_site_before_it_was_emptied": {"neighbours_A": {"Ru": [2.64, 2.64, 2.64, 2.64, 2.64, 2.64, 2.7, 2.7, 2.7, 2.7, 2.7, 2.7]}, "next_atom_beyond_those_A": 3.78, "Voronoi_volume_A3": 13.5}, "nearest_atom_to_that_site_now_A": 2.61, "over_the_lowest_form_eV": {"r²SCAN": 0.0}}], "formation_energy_eV": {"r²SCAN": 2.89, "PBEsol": 3.11, "RPBE": 2.72}, "main_hops": [{"hop": 1, "between_forms": ["A", "A"], "atoms_that_move_A": [["Ru", 2.68]], "Ru_at_the_top": {"neighbours_A": {"Ru": [2.39, 2.44, 2.44, 2.55, 2.8, 2.81, 2.81, 2.81]}, "next_atom_beyond_those_A": 3.48, "Voronoi_volume_A3": 16.7, "Bader_charge_e": 0.09}, "top_over_its_two_ends_eV": {"r²SCAN": [2.38, 2.38]}, "top_over_the_lowest_form_eV": {"r²SCAN": 2.38}}], "lowest_route_in_any_direction": {"hops_in_a_repeat": 1, "repeat_A": 2.7, "highest_hop": 1, "migration_barrier_eV": {"r²SCAN": 2.38, "PBEsol": 2.45, "RPBE": 2.19}}}, {"defect": "the Ru interstitial", "searched": {"PET-MAD": {"starts": 44, "forms": 4, "paths": 375}, "r²SCAN": {"forms": 3, "paths": 1, "further_tops_looked_at": 5}}, "forms": [{"form": "A", "Ru_atom_farthest_off_a_site": {"neighbours_A": {"Ru": [2.11, 2.21, 2.33, 2.38, 2.56, 2.64, 2.7, 2.8]}, "next_atom_beyond_those_A": 3.2, "Voronoi_volume_A3": 12.1, "from_the_nearest_Ru_site_A": 1.08, "Bader_charge_e": -0.03}, "host_atoms_well_off_their_sites": 2, "over_the_lowest_form_eV": {"r²SCAN": 0.0}}, {"form": "C", "Ru_atom_farthest_off_a_site": {"neighbours_A": {"Ru": [2.13, 2.13, 2.13]}, "next_atom_beyond_those_A": 2.67, "Voronoi_volume_A3": 11.5, "from_the_nearest_Ru_site_A": 1.56, "Bader_charge_e": 0.01}, "host_atoms_well_off_their_sites": 1, "over_the_lowest_form_eV": {"r²SCAN": 0.62}}], "formation_energy_eV": {"r²SCAN": 8.69, "PBEsol": 9.16, "RPBE": 8.13}, "main_hops": [{"hop": 1, "between_forms": ["A", "A"], "atoms_that_move_A": [["Ru", 0.69]], "Ru_at_the_top": {"neighbours_A": {"Ru": [2.11, 2.21, 2.33, 2.38, 2.56, 2.64, 2.7, 2.8]}, "next_atom_beyond_those_A": 3.2, "Voronoi_volume_A3": 12.1, "Bader_charge_e": -0.03}, "top": "Its higher end, as no barrier was found between the two.", "top_over_its_two_ends_eV": {"r²SCAN": [0.0, 0.0]}, "top_over_the_lowest_form_eV": {"r²SCAN": 0.0}}], "lowest_route_in_any_direction": {"hops_in_a_repeat": 6, "repeat_A": 12.79, "highest_hop": 1, "migration_barrier_eV": {"r²SCAN": 0.0, "PBEsol": 0.0, "RPBE": 0.0}}}], "at_the_boundary": [{"defect": "the Ru vacancy", "searched": {"PET-MAD": {"starts": 41, "forms": 9, "paths": 52}, "r²SCAN": {"forms": 8, "paths": 5, "further_tops_looked_at": 2}}, "forms": [{"form": "A", "emptiest_Ru_site_before_it_was_emptied": {"height_A": 0.58, "neighbours_A": {"Ru": [2.49, 2.52, 2.54, 2.63, 2.68, 2.68, 2.74, 2.74, 2.78, 2.94, 3.2, 3.23]}, "next_atom_beyond_those_A": 3.66, "Voronoi_volume_A3": 14.6}, "nearest_atom_to_that_site_now_A": 2.33, "over_the_lowest_form_eV": {"r²SCAN": 0.0}}, {"form": "B", "emptiest_Ru_site_before_it_was_emptied": {"height_A": 1.21, "neighbours_A": {"Ru": [2.43, 2.57, 2.57, 2.61, 2.62, 2.67, 2.68, 2.68, 2.73, 2.92, 3.23]}, "next_atom_beyond_those_A": 3.66, "Voronoi_volume_A3": 14.2}, "nearest_atom_to_that_site_now_A": 2.2, "over_the_lowest_form_eV": {"r²SCAN": 0.12}}, {"form": "C", "emptiest_Ru_site_before_it_was_emptied": {"height_A": 0.0, "neighbours_A": {"Ru": [2.64, 2.64, 2.73, 2.73, 2.77, 2.77, 2.78, 2.78, 2.8, 2.8, 2.92, 2.92]}, "next_atom_beyond_those_A": 3.66, "Voronoi_volume_A3": 15.4}, "nearest_atom_to_that_site_now_A": 2.55, "over_the_lowest_form_eV": {"r²SCAN": 0.31}}, {"form": "D", "emptiest_Ru_site_before_it_was_emptied": {"height_A": 1.69, "neighbours_A": {"Ru": [2.49, 2.6, 2.63, 2.63, 2.63, 2.64, 2.66, 2.67, 2.67, 2.68, 2.94]}, "next_atom_beyond_those_A": 3.7, "Voronoi_volume_A3": 13.8}, "nearest_atom_to_that_site_now_A": 2.24, "over_the_lowest_form_eV": {"r²SCAN": 0.41}}, {"form": "E", "emptiest_Ru_site_before_it_was_emptied": {"height_A": 2.03, "neighbours_A": {"Ru": [2.52, 2.57, 2.64, 2.66, 2.68, 2.68, 2.7, 2.73, 2.75, 2.77, 2.8, 3.2]}, "next_atom_beyond_those_A": 3.7, "Voronoi_volume_A3": 14.2}, "nearest_atom_to_that_site_now_A": 2.1, "over_the_lowest_form_eV": {"r²SCAN": 0.5}}, {"form": "F", "emptiest_Ru_site_before_it_was_emptied": {"height_A": 3.08, "neighbours_A": {"Ru": [2.61, 2.63, 2.63, 2.63, 2.64, 2.64, 2.71, 2.71, 2.72, 2.73, 2.74, 2.75]}, "next_atom_beyond_those_A": 3.76, "Voronoi_volume_A3": 13.6}, "nearest_atom_to_that_site_now_A": 2.39, "over_the_lowest_form_eV": {"r²SCAN": 0.69}}, {"form": "G", "emptiest_Ru_site_before_it_was_emptied": {"height_A": 3.6, "neighbours_A": {"Ru": [2.62, 2.62, 2.63, 2.63, 2.66, 2.66, 2.66, 2.68, 2.68, 2.69, 2.73, 2.74]}, "next_atom_beyond_those_A": 3.75, "Voronoi_volume_A3": 13.4}, "nearest_atom_to_that_site_now_A": 2.46, "over_the_lowest_form_eV": {"r²SCAN": 0.71}}, {"form": "H", "emptiest_Ru_site_before_it_was_emptied": {"height_A": 4.08, "neighbours_A": {"Ru": [2.6, 2.62, 2.63, 2.64, 2.65, 2.66, 2.68, 2.7, 2.71, 2.71, 2.72, 2.8]}, "next_atom_beyond_those_A": 3.76, "Voronoi_volume_A3": 13.5}, "nearest_atom_to_that_site_now_A": 2.45, "over_the_lowest_form_eV": {"r²SCAN": 0.94}}], "formation_energy_eV": {"r²SCAN": 1.62, "PBEsol": 1.79, "RPBE": 1.52}, "main_hops": [{"hop": 1, "between_forms": ["A", "A"], "atoms_that_move_A": [["Ru", 2.12]], "Ru_at_the_top": {"height_A": 0.0, "neighbours_A": {"Ru": [2.5, 2.5, 2.6, 2.6, 2.72]}, "next_atom_beyond_those_A": 3.0, "Voronoi_volume_A3": 18.1, "Bader_charge_e": 0.09}, "top_over_its_two_ends_eV": {"r²SCAN": [0.82, 0.82]}, "top_over_the_lowest_form_eV": {"r²SCAN": 0.82}}, {"hop": 2, "between_forms": ["A", "A"], "atoms_that_move_A": [["Ru", 2.83]], "Ru_at_the_top": {"height_A": 0.0, "neighbours_A": {"Ru": [2.4, 2.4, 2.44, 2.44]}, "next_atom_beyond_those_A": 2.76, "Voronoi_volume_A3": 17.2, "Bader_charge_e": 0.04}, "top_over_its_two_ends_eV": {"r²SCAN": [0.99, 0.99]}, "top_over_the_lowest_form_eV": {"r²SCAN": 0.99}}, {"hop": 3, "between_forms": ["A", "D"], "atoms_that_move_A": [["Ru", 2.38]], "Ru_at_the_top": {"height_A": 1.0, "neighbours_A": {"Ru": [2.46, 2.5, 2.54, 2.67, 2.72, 2.77, 2.97, 3.04]}, "next_atom_beyond_those_A": 3.16, "Voronoi_volume_A3": 17.0, "Bader_charge_e": 0.04}, "top_over_its_two_ends_eV": {"r²SCAN": [1.05, 0.64]}, "top_over_the_lowest_form_eV": {"r²SCAN": 1.05}}, {"hop": 4, "between_forms": ["A", "B"], "atoms_that_move_A": [["Ru", 2.18]], "Ru_at_the_top": {"height_A": 0.83, "neighbours_A": {"Ru": [2.4, 2.41, 2.5, 2.54, 2.7, 2.81]}, "next_atom_beyond_those_A": 3.11, "Voronoi_volume_A3": 17.0, "Bader_charge_e": 0.04}, "top_over_its_two_ends_eV": {"r²SCAN": [1.11, 0.99]}, "top_over_the_lowest_form_eV": {"r²SCAN": 1.11}}, {"hop": 5, "between_forms": ["B", "D"], "atoms_that_move_A": [["Ru", 2.68]], "Ru_at_the_top": {"height_A": 1.21, "neighbours_A": {"Ru": [2.43, 2.45, 2.55, 2.55, 2.6, 2.71]}, "next_atom_beyond_those_A": 3.0, "Voronoi_volume_A3": 16.3, "Bader_charge_e": 0.08}, "top_over_its_two_ends_eV": {"r²SCAN": [0.99, 0.71]}, "top_over_the_lowest_form_eV": {"r²SCAN": 1.12}}], "lowest_route_along_[1-100]": {"hops_in_a_repeat": 2, "repeat_A": {"[1-100]": 4.68, "[11-2-2]": 0.0}, "highest_hop": 2, "migration_barrier_eV": {"r²SCAN": 0.99, "PBEsol": 1.06, "RPBE": 0.93}}, "lowest_route_along_[11-2-2]": {"hops_in_a_repeat": 3, "repeat_A": {"[1-100]": 2.34, "[11-2-2]": 5.88}, "highest_hop": 5, "migration_barrier_eV": {"r²SCAN": 1.12, "PBEsol": 1.13, "RPBE": 1.02}}}, {"defect": "the Ru interstitial", "searched": {"PET-MAD": {"starts": 110, "forms": 8, "paths": 175}, "r²SCAN": {"forms": 5, "paths": 1, "further_tops_looked_at": 4}}, "forms": [{"form": "A", "Ru_atom_farthest_off_a_site": {"height_A": 0.11, "neighbours_A": {"Ru": [2.32, 2.36, 2.49, 2.54, 2.55, 2.65, 2.66, 2.71]}, "next_atom_beyond_those_A": 2.95, "Voronoi_volume_A3": 13.6, "from_the_nearest_Ru_site_A": 1.34, "Bader_charge_e": -0.02}, "host_atoms_well_off_their_sites": 3, "over_the_lowest_form_eV": {"r²SCAN": 0.0}}, {"form": "B", "Ru_atom_farthest_off_a_site": {"height_A": 0.01, "neighbours_A": {"Ru": [2.33, 2.39, 2.4, 2.52, 2.53, 2.68, 2.68, 2.72, 2.73]}, "next_atom_beyond_those_A": 3.34, "Voronoi_volume_A3": 13.1, "from_the_nearest_Ru_site_A": 1.66, "Bader_charge_e": -0.06}, "host_atoms_well_off_their_sites": 1, "over_the_lowest_form_eV": {"r²SCAN": 0.24}}, {"form": "C", "Ru_atom_farthest_off_a_site": {"height_A": 0.32, "neighbours_A": {"Ru": [2.33, 2.4, 2.42, 2.47, 2.51, 2.51, 2.52, 2.52, 2.72]}, "next_atom_beyond_those_A": 3.37, "Voronoi_volume_A3": 12.3, "from_the_nearest_Ru_site_A": 1.95, "Bader_charge_e": -0.05}, "host_atoms_well_off_their_sites": 2, "over_the_lowest_form_eV": {"r²SCAN": 0.63}}, {"form": "D", "Ru_atom_farthest_off_a_site": {"height_A": 0.43, "neighbours_A": {"Ru": [2.42, 2.43, 2.45, 2.46, 2.49, 2.52, 2.56, 2.7, 2.85, 3.13]}, "next_atom_beyond_those_A": 3.46, "Voronoi_volume_A3": 13.2, "from_the_nearest_Ru_site_A": 1.69, "Bader_charge_e": -0.04}, "host_atoms_well_off_their_sites": 4, "over_the_lowest_form_eV": {"r²SCAN": 1.86}}], "formation_energy_eV": {"r²SCAN": 1.73, "PBEsol": 1.83, "RPBE": 1.6}, "main_hops": [{"hop": 1, "between_forms": ["A", "A"], "atoms_that_move_A": [["Ru", 1.62], ["Ru", 1.57], ["Ru", 1.26], ["Ru", 1.14], ["Ru", 1.01]], "Ru_at_the_top": {"height_A": 0.75, "neighbours_A": {"Ru": [2.38, 2.41, 2.49, 2.56, 2.56, 2.67, 2.68, 2.81, 2.96, 2.97, 3.02]}, "next_atom_beyond_those_A": 3.41, "Voronoi_volume_A3": 13.8, "Bader_charge_e": -0.02}, "top_over_its_two_ends_eV": {"r²SCAN": [0.72, 0.72]}, "top_over_the_lowest_form_eV": {"r²SCAN": 0.72}}], "lowest_route_along_[1-100]": {"hops_in_a_repeat": 1, "repeat_A": {"[1-100]": 2.34, "[11-2-2]": 5.88}, "highest_hop": 1, "migration_barrier_eV": {"r²SCAN": 0.72, "PBEsol": 0.72, "RPBE": 0.66}}, "lowest_route_along_[11-2-2]": {"hops_in_a_repeat": 1, "repeat_A": {"[1-100]": 2.34, "[11-2-2]": 5.88}, "highest_hop": 1, "migration_barrier_eV": {"r²SCAN": 0.72, "PBEsol": 0.72, "RPBE": 0.66}}}], "result": {"in the perfect crystal": {"carried_in_r²SCAN_by": "the Ru vacancy", "activation_energy_eV": {"r²SCAN": 5.27, "PBEsol": 5.57, "RPBE": 4.91}}, "along [1-100]": {"carried_in_r²SCAN_by": "the Ru interstitial", "activation_energy_eV": {"r²SCAN": 2.45, "PBEsol": 2.55, "RPBE": 2.26}}, "along [11-2-2]": {"carried_in_r²SCAN_by": "the Ru interstitial", "activation_energy_eV": {"r²SCAN": 2.45, "PBEsol": 2.55, "RPBE": 2.26}}, "easiest_direction_less_the_perfect_crystal_eV": {"r²SCAN": -2.82, "PBEsol": -3.01, "RPBE": -2.65}, "agreement": "The methods agree on the sign. In r²SCAN, PBEsol and RPBE the activation energy is lower along the boundary. They span 0.36 eV, or 12% of the largest.", "log10_rates": {"about": "The common logarithm of (kT/h) exp(−E/kT), per second, with that activation energy as E. The prefactor is assumed, and entropies and correlation are left out, so it may be off by a few powers of ten.", "at_100_C": {"easiest direction": {"r²SCAN": -20.2, "PBEsol": -21.5, "RPBE": -17.6, "spread": 3.9}, "perfect crystal": {"r²SCAN": -58.3, "PBEsol": -62.3, "RPBE": -53.4, "spread": 8.9}}, "at_400_C": {"easiest direction": {"r²SCAN": -5.2, "PBEsol": -5.9, "RPBE": -3.8, "spread": 2.1}, "perfect crystal": {"r²SCAN": -26.3, "PBEsol": -28.6, "RPBE": -23.6, "spread": 5.0}}}}, "structures": {"of": "the Ru interstitial, at the boundary, relaxed in r²SCAN", "cell_A": [[7.0255, -5.8839, 0.0], [7.0255, 5.8839, 0.0], [0.0, 0.0, 26.038]], "boundary_at_z_A": 13.02, "symbols": "Ru Ru Ru Ru Ru Ru Ru Ru Ru Ru Ru Ru Ru Ru Ru Ru Ru Ru Ru Ru Ru Ru Ru Ru Ru Ru Ru Ru Ru Ru Ru Ru Ru Ru Ru Ru Ru Ru Ru Ru Ru Ru Ru Ru Ru Ru Ru Ru Ru Ru Ru Ru Ru Ru Ru Ru Ru Ru Ru Ru Ru Ru Ru Ru Ru Ru Ru Ru Ru Ru Ru Ru Ru Ru Ru Ru Ru Ru Ru Ru Ru Ru Ru Ru Ru Ru Ru Ru Ru Ru Ru Ru Ru Ru Ru Ru Ru Ru Ru Ru Ru Ru Ru Ru Ru Ru Ru Ru Ru Ru Ru Ru Ru Ru Ru Ru Ru Ru Ru Ru Ru Ru Ru Ru Ru Ru Ru Ru Ru Ru Ru Ru Ru Ru Ru Ru Ru Ru Ru Ru Ru Ru Ru Ru Ru Ru Ru Ru Ru Ru Ru Ru Ru Ru Ru Ru Ru", "lowest_form_A": [[2.34, 2.72, 0.0], [1.21, 0.24, 0.58], [-0.11, 3.74, 1.21], [3.74, 1.25, 1.69], [0.95, 1.25, 24.35], [0.11, 3.74, 24.83], [3.48, 0.24, 25.46], [7.02, 2.72, 0.0], [5.89, 0.24, 0.58], [4.57, 3.74, 1.21], [8.42, 1.25, 1.69], [5.63, 1.25, 24.35], [4.79, 3.74, 24.83], [8.16, 0.24, 25.46], [11.71, 2.72, 0.0], [10.58, 0.24, 0.58], [9.26, 3.74, 1.21], [13.1, 1.25, 1.69], [10.31, 1.25, 24.35], [9.48, 3.74, 24.83], [12.84, 0.24, 25.46], [2.18, 4.59, 2.01], [1.38, 2.12, 2.54], [-0.17, 5.55, 3.06], [-0.95, 3.1, 3.57], [-0.15, 0.6, 4.05], [1.4, 4.01, 4.51], [2.18, 1.55, 5.0], [-0.93, 4.95, 5.5], [-0.14, 2.48, 5.99], [3.75, -0.02, 6.46], [2.19, 3.41, 6.95], [1.42, 0.92, 7.45], [-0.14, 4.33, 7.93], [3.77, 1.86, 8.37], [2.2, 5.28, 8.91], [2.22, 0.33, 9.88], [-0.85, 3.76, 10.38], [-0.12, 1.27, 10.93], [1.52, 4.64, 11.42], [2.28, 2.12, 11.76], [-1.0, 5.5, 12.27], [-0.0, 3.08, 13.02], [0.95, 5.58, 13.81], [2.42, 2.14, 14.26], [-1.41, 4.65, 14.75], [0.14, 1.29, 15.12], [0.91, 3.74, 15.63], [2.43, 0.31, 16.15], [3.23, 2.8, 16.69], [2.46, 5.29, 17.19], [0.9, 1.86, 17.62], [0.14, 4.35, 18.11], [3.25, 0.92, 18.6], [2.47, 3.39, 19.09], [0.93, 0.0, 19.55], [0.14, 2.47, 20.06], [0.93, 4.96, 20.55], [2.5, 1.54, 21.04], [-1.4, 4.01, 21.53], [0.15, 0.6, 21.98], [0.95, 3.1, 22.46], [0.17, 5.55, 22.98], [3.3, 2.13, 23.5], [2.51, 4.59, 24.03], [6.86, 4.59, 2.01], [6.07, 2.13, 2.54], [4.52, 5.55, 3.06], [3.73, 3.1, 3.57], [4.54, 0.6, 4.05], [6.09, 4.01, 4.51], [6.87, 1.54, 5.0], [3.75, 4.95, 5.49], [4.54, 2.47, 5.97], [8.44, -0.0, 6.47], [6.89, 3.41, 6.95], [6.11, 0.92, 7.44], [4.56, 4.33, 7.9], [8.45, 1.88, 8.39], [6.88, 5.26, 8.91], [6.12, 2.77, 9.36], [6.95, 0.32, 9.89], [4.09, 3.96, 12.59], [4.58, 1.21, 10.74], [6.15, 4.6, 11.3], [7.01, 2.14, 11.79], [3.26, 6.36, 12.91], [4.87, 1.85, 13.13], [5.77, 5.84, 13.44], [7.13, 2.17, 14.27], [3.17, 4.69, 14.82], [4.76, 1.21, 15.4], [5.57, 3.74, 15.56], [7.13, 0.33, 16.2], [7.92, 2.81, 16.67], [7.12, 5.27, 17.1], [5.61, 1.89, 17.67], [4.82, 4.34, 18.08], [7.94, 0.94, 18.61], [7.17, 3.43, 19.1], [5.61, -0.0, 19.58], [4.82, 2.48, 20.07], [5.61, 4.96, 20.54], [7.18, 1.55, 21.04], [3.28, 4.01, 21.53], [4.83, 0.6, 21.98], [5.63, 3.1, 22.46], [4.85, 5.55, 22.98], [7.99, 2.13, 23.5], [7.19, 4.59, 24.03], [11.54, 4.59, 2.01], [10.75, 2.12, 2.54], [9.2, 5.55, 3.06], [8.42, 3.1, 3.57], [9.22, 0.6, 4.06], [10.77, 4.0, 4.51], [11.55, 1.54, 5.01], [8.44, 4.96, 5.5], [9.23, 2.47, 5.98], [13.12, 0.01, 6.46], [11.57, 3.39, 6.95], [10.8, 0.91, 7.47], [9.22, 4.34, 7.93], [13.12, 1.85, 8.44], [11.58, 5.25, 8.89], [10.8, 2.8, 9.38], [11.56, 0.33, 9.96], [8.45, 3.76, 10.4], [9.25, 1.33, 10.83], [10.76, 4.66, 11.33], [11.71, 2.26, 11.77], [8.3, 5.6, 12.35], [9.36, 3.08, 13.0], [10.45, 5.57, 13.71], [11.78, 2.21, 14.26], [7.94, 4.64, 14.66], [9.46, 1.27, 15.19], [10.27, 3.75, 15.63], [11.85, 0.33, 16.11], [12.63, 2.79, 16.65], [11.84, 5.24, 17.18], [10.28, 1.86, 17.62], [9.5, 4.33, 18.1], [12.62, 0.92, 18.58], [11.85, 3.39, 19.09], [10.3, -0.0, 19.57], [9.51, 2.48, 20.06], [10.3, 4.96, 20.54], [11.87, 1.54, 21.04], [7.97, 4.01, 21.53], [9.52, 0.61, 21.98], [10.32, 3.1, 22.46], [9.53, 5.55, 22.98], [12.67, 2.12, 23.5], [11.87, 4.59, 24.03], [1.41, 2.79, 9.39], [3.74, 3.7, 10.23]], "top_of_the_easiest_route_A": [[2.34, 2.72, 0.0], [1.21, 0.24, 0.58], [-0.11, 3.74, 1.21], [3.74, 1.25, 1.69], [0.95, 1.25, 24.35], [0.11, 3.74, 24.83], [3.48, 0.24, 25.46], [7.02, 2.72, 0.0], [5.89, 0.24, 0.58], [4.57, 3.74, 1.21], [8.42, 1.25, 1.69], [5.63, 1.25, 24.35], [4.79, 3.74, 24.83], [8.16, 0.24, 25.46], [11.71, 2.72, 0.0], [10.58, 0.24, 0.58], [9.26, 3.74, 1.21], [13.1, 1.25, 1.69], [10.31, 1.25, 24.35], [9.48, 3.74, 24.83], [12.84, 0.24, 25.46], [2.17, 4.6, 2.01], [1.38, 2.14, 2.54], [-0.18, 5.57, 3.06], [-0.97, 3.12, 3.57], [-0.17, 0.63, 4.06], [1.38, 4.04, 4.51], [2.15, 1.58, 5.0], [-0.96, 5.0, 5.49], [-0.18, 2.52, 5.98], [3.72, 0.04, 6.45], [2.16, 3.44, 6.94], [1.38, 0.97, 7.47], [-0.2, 4.4, 7.93], [3.71, 1.89, 8.4], [2.14, 5.35, 8.89], [2.14, 0.4, 9.96], [-0.99, 3.86, 10.39], [-0.19, 1.4, 10.87], [1.26, 4.75, 11.29], [2.26, 2.33, 11.8], [-1.08, 5.69, 12.4], [-0.03, 3.07, 13.01], [1.04, 5.39, 13.8], [2.49, 2.07, 14.24], [-1.36, 4.6, 14.72], [0.16, 1.18, 15.12], [0.97, 3.64, 15.64], [2.52, 0.25, 16.14], [3.32, 2.71, 16.66], [2.53, 5.18, 17.18], [0.97, 1.8, 17.62], [0.18, 4.27, 18.11], [3.3, 0.86, 18.59], [2.52, 3.34, 19.09], [0.97, -0.05, 19.57], [0.18, 2.44, 20.06], [0.96, 4.92, 20.54], [2.53, 1.51, 21.04], [-1.38, 3.98, 21.53], [0.17, 0.58, 21.99], [0.97, 3.08, 22.47], [0.18, 5.54, 22.98], [3.31, 2.11, 23.5], [2.51, 4.58, 24.03], [6.85, 4.6, 2.01], [6.06, 2.14, 2.54], [4.5, 5.57, 3.06], [3.71, 3.12, 3.57], [4.52, 0.63, 4.05], [6.06, 4.04, 4.5], [6.84, 1.58, 5.0], [3.72, 4.99, 5.49], [4.51, 2.52, 5.97], [8.4, 0.03, 6.47], [6.84, 3.46, 6.95], [6.06, 0.98, 7.44], [4.5, 4.4, 7.88], [8.4, 1.95, 8.39], [6.83, 5.35, 8.92], [6.02, 2.86, 9.37], [6.83, 0.42, 9.88], [3.54, 4.97, 12.27], [4.51, 1.34, 10.93], [6.05, 4.71, 11.37], [6.91, 2.23, 11.74], [2.88, 7.06, 13.21], [4.84, 2.94, 13.14], [5.72, 5.5, 13.71], [7.25, 2.02, 14.24], [3.34, 4.54, 14.78], [4.88, 1.2, 15.12], [5.68, 3.66, 15.61], [7.17, 0.25, 16.19], [7.95, 2.76, 16.7], [7.2, 5.23, 17.14], [5.64, 1.81, 17.63], [4.87, 4.29, 18.1], [7.98, 0.88, 18.61], [7.2, 3.35, 19.09], [5.65, -0.04, 19.56], [4.85, 2.43, 20.06], [5.64, 4.92, 20.54], [7.21, 1.51, 21.04], [3.3, 3.98, 21.53], [4.85, 0.58, 21.98], [5.65, 3.08, 22.46], [4.86, 5.54, 22.98], [7.99, 2.11, 23.5], [7.2, 4.58, 24.03], [11.53, 4.6, 2.01], [10.74, 2.14, 2.54], [9.19, 5.57, 3.06], [8.4, 3.12, 3.57], [9.2, 0.63, 4.05], [10.75, 4.04, 4.5], [11.52, 1.58, 5.0], [8.41, 4.99, 5.49], [9.19, 2.51, 5.98], [13.09, 0.05, 6.47], [11.53, 3.45, 6.96], [10.75, 0.98, 7.46], [9.19, 4.4, 7.92], [13.07, 1.93, 8.41], [11.52, 5.34, 8.88], [10.74, 2.86, 9.37], [11.52, 0.38, 9.96], [8.38, 3.8, 10.32], [9.18, 1.33, 10.8], [10.79, 4.73, 11.28], [11.65, 2.29, 11.79], [8.1, 5.99, 12.61], [9.12, 3.45, 12.71], [10.46, 5.6, 13.62], [11.93, 2.11, 14.29], [7.98, 4.59, 14.71], [9.46, 1.16, 15.48], [10.32, 3.68, 15.59], [11.9, 0.26, 16.19], [12.68, 2.73, 16.68], [11.86, 5.2, 17.12], [10.36, 1.82, 17.7], [9.54, 4.28, 18.09], [12.68, 0.88, 18.6], [11.9, 3.38, 19.1], [10.34, -0.05, 19.59], [9.53, 2.44, 20.07], [10.32, 4.92, 20.54], [11.89, 1.52, 21.04], [7.98, 3.98, 21.53], [9.53, 0.58, 21.99], [10.34, 3.08, 22.47], [9.54, 5.54, 22.98], [12.68, 2.11, 23.5], [11.88, 4.59, 24.03], [1.37, 2.86, 9.36], [3.74, 3.75, 10.2]]}, "run_times": ["search for forms and paths on the learned potential PET-MAD, 2 runs (155 to 157 atoms): 928 to 3,437 s each on 16 vCPUs (AMD EPYC).", "r²SCAN relaxations of forms, paths and saddles in the DFT code, 24 runs (95 to 157 atoms): 87 to 6,894 s each on 8 vCPUs (AMD EPYC, Intel Xeon).", "search for forms and paths on the learned potential PET-MAD, 12 runs (95 to 157 atoms): 2 to 2,826 s each on 8 vCPUs (AMD EPYC, Intel Xeon).", "r²SCAN single point, with a search for lower electronic states, in the DFT code, 18 runs (155 to 157 atoms): 1,171 to 4,114 s each on 16 vCPUs (AMD EPYC, AMD EPYC 9755, Intel Xeon, Intel Xeon 6975P-C).", "PBEsol stresses of the perfect crystal, for its lattice, in the DFT code (2 atoms): 13 s on 16 vCPUs (AMD EPYC).", "PBEsol single point, with a search for lower electronic states, in the DFT code, 4 runs (155 atoms): 442 to 723 s each on 16 vCPUs (AMD EPYC 9R45, Intel Xeon).", "RPBE stresses of the perfect crystal, for its lattice, in the DFT code (2 atoms): 13 s on 16 vCPUs (AMD EPYC).", "RPBE single point, with a search for lower electronic states, in the DFT code, 4 runs (155 atoms): 851 to 1,810 s each on 16 vCPUs (AMD EPYC 9755, Intel Xeon).", "PBEsol single point, with a search for lower electronic states, in the DFT code, 3 runs (156 to 157 atoms): 26 to 35 s each on one H100.", "RPBE single point, with a search for lower electronic states, in the DFT code, 2 runs (157 atoms): 32 to 34 s each on one H100.", "r²SCAN single point, with a search for lower electronic states, in the DFT code (156 atoms): 45 s on one H100.", "RPBE single point, with a search for lower electronic states, in the DFT code (156 atoms): 25 s on one H200.", "r²SCAN single point, with a search for lower electronic states, in the DFT code, 6 runs (95 to 97 atoms): 548 to 732 s each on 8 vCPUs (AMD EPYC).", "PBEsol single point, with a search for lower electronic states, in the DFT code, 4 runs (95 to 97 atoms): 238 to 396 s each on 8 vCPUs (AMD EPYC).", "RPBE single point, with a search for lower electronic states, in the DFT code, 4 runs (95 to 97 atoms): 251 to 418 s each on 8 vCPUs (AMD EPYC)."]}